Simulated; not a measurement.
{"series": "Wet etching by ClO⁻, as an oxidant, with 3 further water molecules: Ge(SiH₃)–SiH₃, with H or OH on the centre", "what_changes": "the number of OH groups on the centre", "about": "These values are gathered from the members' own records, and the series may have further members that aren't given here. A pair of members is compared in the methods that have both. The methods disagree on it if two put it in opposite orders, each by more than any stated margin, and it's otherwise too close to tell if one is within that margin. Signs are counted likewise. A percentage is null where the mean size is within the margin. Agreement between methods doesn't show that they're right.", "quantities": [{"quantity": "the free-energy barrier at 25 °C, in kJ/mol, as the largest rise from the separate reactants, their complex or an intermediate", "methods_and_checks": ["Each cluster is a free molecule, whose name gives the bond that breaks after a dash, or as atoms 1 and 2 of its SMILES, and one step's rate isn't a film's etch rate. The functionals' values are def2-TZVPD single points by PySCF 2.15.1, in SMD water unless another continuum is named, on B3LYP-D4's structures, which a learned potential proposed, and with B3LYP-D4's vibrations. Any CCSD(T) is Psi4 1.11's DLPNO, with MP2's correction to the basis limit and ωB97M-V's solvation. The separate reactants are the cluster alone, and the etchant with its waters, each at 1 mol/L but for water, which is pure. Every method's barrier is along the path whose top is the lowest found by ωB97M-V, though it may start from a minimum beside that path, and every method's highest free energy is on that same path, which needn't be the lowest by the other methods. These calculations missed their check against measurements. ωB97M-V's barriers are 13 kJ/mol (17%) off on average for molecules in water, and order 49 of 53 clearly different pairs rightly, but its differences are about as far off as the measured ones are large. Against films' etch rates it's 27 kJ/mol (30%) off for Si, Ge and their compounds, and 44 (54%) too low for metals' oxides. It orders only 24 of 35 clear pairs of films rightly, and wrongly makes nitride faster than silica in dilute HF, and Ge slower than Si in H₂O₂.", "The products' complex is the lowest oxidised form that was found, which may lie further steps beyond the last saddle.", "The search sought only the transfer of the oxidant's O, and not of its Cl, which may be much faster."], "members": [{"member": "GeH₂(SiH₃)–SiH₃", "note": "Oxidation in one step.", "ωB97M-V": 57.2, "PBE0-D3(BJ)": 50.1, "r²SCAN-D4": 31.3, "LC-ωPBE-D3(BJ)": 78.6, "ωB97M-V in C-PCM": 55.5}, {"member": "GeH(SiH₃)(OH)–SiH₃", "note": "Oxidation in several steps.", "ωB97M-V": 44.9, "PBE0-D3(BJ)": 40.9, "LC-ωPBE-D3(BJ)": 66.3, "ωB97M-V in C-PCM": 36.9}, {"member": "Ge(SiH₃)(OH)₂–SiH₃", "note": "Oxidation in several steps.", "ωB97M-V": 41.7, "PBE0-D3(BJ)": 37.3, "LC-ωPBE-D3(BJ)": 63.2, "ωB97M-V in C-PCM": 33.5}]}, {"quantity": "the path's highest free energy above the separate reactants at 25 °C, in kJ/mol", "methods_and_checks": ["Each cluster is a free molecule, whose name gives the bond that breaks after a dash, or as atoms 1 and 2 of its SMILES, and one step's rate isn't a film's etch rate. The functionals' values are def2-TZVPD single points by PySCF 2.15.1, in SMD water unless another continuum is named, on B3LYP-D4's structures, which a learned potential proposed, and with B3LYP-D4's vibrations. Any CCSD(T) is Psi4 1.11's DLPNO, with MP2's correction to the basis limit and ωB97M-V's solvation. The separate reactants are the cluster alone, and the etchant with its waters, each at 1 mol/L but for water, which is pure. Every method's barrier is along the path whose top is the lowest found by ωB97M-V, though it may start from a minimum beside that path, and every method's highest free energy is on that same path, which needn't be the lowest by the other methods. These calculations missed their check against measurements. ωB97M-V's barriers are 13 kJ/mol (17%) off on average for molecules in water, and order 49 of 53 clearly different pairs rightly, but its differences are about as far off as the measured ones are large. Against films' etch rates it's 27 kJ/mol (30%) off for Si, Ge and their compounds, and 44 (54%) too low for metals' oxides. It orders only 24 of 35 clear pairs of films rightly, and wrongly makes nitride faster than silica in dilute HF, and Ge slower than Si in H₂O₂.", "The products' complex is the lowest oxidised form that was found, which may lie further steps beyond the last saddle.", "The search sought only the transfer of the oxidant's O, and not of its Cl, which may be much faster."], "members": [{"member": "GeH₂(SiH₃)–SiH₃", "ωB97M-V": 57.2, "PBE0-D3(BJ)": 50.1, "r²SCAN-D4": 31.3, "LC-ωPBE-D3(BJ)": 78.6, "ωB97M-V in C-PCM": 55.5}, {"member": "GeH(SiH₃)(OH)–SiH₃", "ωB97M-V": 44.9, "PBE0-D3(BJ)": 40.9, "LC-ωPBE-D3(BJ)": 66.3, "ωB97M-V in C-PCM": 36.9}, {"member": "Ge(SiH₃)(OH)₂–SiH₃", "ωB97M-V": 41.7, "PBE0-D3(BJ)": 37.3, "LC-ωPBE-D3(BJ)": 63.2, "ωB97M-V in C-PCM": 33.5}]}]}